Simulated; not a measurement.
{"formula": "Ca6In5N", "space_group": "R-3c", "property": "Bader charges", "method": {"name": "r²SCAN, with Bader's analysis of the density", "program": "our DFT code", "known_error": "In our tests on over 100 crystals, our DFT code's and VASP's mean charges of an element differed by 0.01 e in the median, and by about 0.3 e at most, in perchlorates, where our DFT code's match a calculation with all the electrons."}, "notes": ["Sites are numbered by element in the order of the structure's list, and are given only where an element's atoms differ by 0.05 e or more.", "A Bader charge is not an oxidation state: in a salt it's usually smaller, and in an alloy it also counts how the atoms share the space.", "Our own script averages the atoms' charges, and gives any maximum of the density on a bond between two like atoms of a non-metal or metalloid to those atoms.", "Electrons between the atoms, as in an electride, count as an atom's unless the density has a maximum there."], "structure": {"cell": {"a": 7.516, "c": 40.639}, "sites": [["Ca", "36f", 0.0279, 0.4509, 0.2011], ["In", "12c", 0, 0, 0.1887], ["In", "18e", 0.7682, 0, 0.25], ["N", "6b", 0, 0, 0]], "relaxed_in": "r²SCAN", "starting_structure": "a guess, made by putting other elements into another crystal's structure, and relaxing or resizing it with learned potentials"}, "values": {"mean_charges_e": {"Ca": 1.35, "In": -1.2, "N": -2.1}, "charges_of_unlike_sites_e": {"In1": -1.27, "In2": -1.16}, "mean_basin_volumes_Å3": {"Ca": 16.2, "In": 42.3, "N": 22.8}}, "ground_state": {"method": "r²SCAN", "program": "our DFT code", "energy_above_hull_meV_per_atom": 57, "magnetic_order": "none"}, "run_times": {"this_property": ["Our DFT code, r²SCAN single point with Bader charges (24 atoms, 196 k-points): 29 s on 16 vCPUs (Intel Xeon)."]}}